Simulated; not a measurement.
{"series": "Adsorption of O3 on hydroxylated HfO₂", "what_changes": "its form and face", "about": "These values are gathered from the members' own records, and the series may have further members that aren't given here. A pair of members is compared in the methods that have both. The methods disagree on it if two put it in opposite orders, each by more than any stated margin, and it's otherwise too close to tell if one is within that margin. Signs are counted likewise. A percentage is null where the mean size is within the margin. Agreement between methods doesn't show that they're right.", "quantities": [{"quantity": "adsorption energy, in eV", "methods_and_checks": ["Plane-wave PAW DFT, with one adsorbate in a periodic slab's cell. A learned potential proposed the poses, r²SCAN+rVV10 relaxed the best, and the other functionals took its lowest structure, which they relaxed again on metals and left as it was elsewhere, so another form may be lower in them. Each value is for the lowest structure found in which the adsorbate stays whole, counted from the clean slab and the free adsorbate, and is negative for binding. A member that reacted in every start, or in effect in its lowest structure, is missing. Reactions weren't searched for and no barrier was calculated, so a member with no remark on a lower product may be only metastable too. Members can also differ in their cell, as each one's coverage shows, and unlike surfaces in their slab's thickness and in how fully they're ended."], "members": [{"member": "hydroxylated monoclinic HfO₂(-111), with 2.3 terminal OH and 2.3 bridging OH per nm²", "note": "0.8 per nm²; O bonded to the surface's Hf at 2.32 Å; its class is unchecked against measurements", "r²SCAN+rVV10": -0.97, "rev-vdW-DF2": -0.79, "RPBE-D3": -0.48, "HSE06-D3": -0.46, "ωB97M-V": -0.45}, {"member": "hydroxylated monoclinic HfO₂(001), with 7.6 bridging OH per nm²", "note": "0.9 per nm²; O bonded to the surface's Hf at 2.33 Å, hydrogen-bonded; its class is unchecked against measurements", "r²SCAN+rVV10": -0.72, "rev-vdW-DF2": -0.59, "RPBE-D3": -0.37, "HSE06-D3": -0.45, "ωB97M-V": -0.4}, {"member": "amorphous HfO₂ with 6.7 OH per nm²", "note": "0.8 per nm²; O bonded to the surface's Hf at 2.31 Å, reaching below the outermost atoms; its class is unchecked against measurements; its own record has a doubt", "r²SCAN+rVV10": -0.91, "rev-vdW-DF2": -0.73, "RPBE-D3": -0.39, "HSE06-D3": -0.28}], "agreement": {"margin": 0.05, "all methods": {"on_each_member's_sign": {"agree": 3, "disagree": 0}, "on_each_pair's_order": {"agree": 1, "disagree": 1, "too_close_to_tell": 1}}, "rev-vdW-DF2 against r²SCAN+rVV10": {"on_each_member's_sign": {"agree": 3, "disagree": 0}, "on_each_pair's_order": {"agree": 3, "disagree": 0}, "mean_difference": 0.163, "mean_absolute_difference_as_percent_of_the_mean_size": 18.8, "mean_absolute_difference_in_changes_between_members_as_percent_of_their_mean_size": 20.0}, "RPBE-D3 against r²SCAN+rVV10": {"on_each_member's_sign": {"agree": 3, "disagree": 0}, "on_each_pair's_order": {"agree": 2, "disagree": 0, "too_close_to_tell": 1}, "mean_difference": 0.453, "mean_absolute_difference_as_percent_of_the_mean_size": 52.3, "mean_absolute_difference_in_changes_between_members_as_percent_of_their_mean_size": 68.0}, "HSE06-D3 against r²SCAN+rVV10": {"on_each_member's_sign": {"agree": 3, "disagree": 0}, "on_each_pair's_order": {"agree": 1, "disagree": 1, "too_close_to_tell": 1}, "mean_difference": 0.47, "mean_absolute_difference_as_percent_of_the_mean_size": 54.2, "mean_absolute_difference_in_changes_between_members_as_percent_of_their_mean_size": 144.0}, "ωB97M-V against r²SCAN+rVV10": {"on_each_member's_sign": {"agree": 2, "disagree": 0}, "on_each_pair's_order": {"agree": 0, "disagree": 0, "too_close_to_tell": 1}, "mean_difference": 0.42, "mean_absolute_difference_as_percent_of_the_mean_size": 49.7, "mean_absolute_difference_in_changes_between_members_as_percent_of_their_mean_size": 80.0}}}]}